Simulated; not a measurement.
{"title": "Diffusion of C through V, as an interstitial", "series": ["C in elemental metals, between the sites", "Light impurities in V, between the sites"], "method": "Plane-wave PAW DFT in VASP 6.6.1, in a neutral periodic cell of the ideal crystal, of fixed size, with no spin–orbit coupling. The supercells have no spin, though PBEsol tested the guest's main structures for a moment. The learned potentials PET-OMat-S 1.0 and PET-MAD-S 1.6 proposed structures and shaped the optimiser's steps, and give none of the values. r²SCAN relaxed them with quicker settings: a coarse 2×2×2 k-mesh, a smearing of 0.2 eV, a cutoff of 400 eV, and softer PAW datasets, some with fewer semicore shells. Those also gave the guest's force constants, by central differences with the host held still. Its final energies are single points at 500 eV, with the recommended or harder datasets, on a 5×5×5 mesh in the coarse mesh's density (Harris's energy), extrapolated from a smearing of 0.1 eV to none. For those each structure was given any symmetry that it had within 0.1 Å, and stretched to those datasets' lattice, which was relaxed at 800 eV. r²SCAN+rVV10, PBEsol and RPBE gave single points at those structures on the coarse mesh, stretched to each one's own lattice (for r²SCAN+rVV10 only to first order, by the pressure), and take r²SCAN's correction for the mesh and its force constants. Each relaxed its own gases and elements.", "search": "Between them the potentials found 4 forms and tried 38 paths. r²SCAN's runs on those that could matter numbered 4 for single points, 1 for relaxations and 1 for searches for saddles. Each new saddle that converged was followed down to its ends. Twenty random cases were searched again, harder and from another seed but with the same potentials. They gave no path that was over 0.02 eV (1%) lower. The guest may push out a host atom that stays near, but the crystal has no other defect. In a real film, grain boundaries are often much faster than the lattice.", "definitions": "A migration barrier is the highest saddle of the lowest path found on which the guest can travel without end in those directions, over its lowest form. Directions are on the conventional cell's three axes. The diffusivity is a lone interstitial's, from harmonic transition-state theory for each hop found, summed over the crystal's network of them. It counts only the guest's own vibrations, and leaves out the host's, tunnelling, recrossing, expansion, melting and changes of phase. The theory fails where a barrier is under a few kT, and an error of 0.1 eV is 0.75 decades at 400 °C. The activation energy and D₀ are those of the tangent to ln D against 1/kT. The permeability is the interstitials' steady flux times a film's thickness, with 1 bar of each named gas on one side and no guest on the other. It assumes a dilute solution, surfaces in equilibrium with the gases, and that no compound of the guest forms, so under a reactive gas it's only a coefficient, to be scaled down to the guest's real activity. A relaxation volume is the defect's swelling of the crystal at a fixed shape: the rise in the cell's pressure times its volume, over the bulk modulus for an even scaling of the perfect crystal. A free crystal's can differ much where the crystal is anisotropic or its atoms shift under pressure, and a small one even in sign. The strain energy is roughly what the even swelling would release, and hasn't been taken off.", "known_errors": "The main method was set against measurements of B, C, N or O in metals, few of which are the metals of chips: 17 activation energies were off by 11% on average (0.16 eV, at worst 0.59, and 8 too high), and their changes between hosts by 43%, with the right sign in 26 of the 27 large ones; 14 diffusivities were off by 1.3 decades on average (at worst 2.8, and 2 too high). That missed our marks for the diffusivities. Any other quantity here is unchecked. In tests, a still finer mesh moved barriers by up to 0.04 eV (3%) in eight cases, harder datasets at 600 eV by up to 0.01 eV (1%) in six, and a self-consistent density by as much in five. The fine mesh's own correction can be 0.2 eV (about 10%), so the path that the coarse one chose may not be quite the lowest. The cell's size wasn't tested. Relaxation volumes come from the coarse mesh, and were up to 12% off for five interstitials, and probably about 20% for copper's vacancy, though one doubtful test gave 50%. A hop that seemed to lie well under the highest had only one single point, which can miss its top.", "doubts": ["In tests with spin in another program, r²SCAN gave this crystal moments, alone or around a vacancy, which are probably an error of that functional. These runs leave them out."], "host": {"name": "V", "structure": "body-centred cubic", "space_group": "Im-3m (229)", "r²SCAN lattice constants, Å": [2.986, 2.986, 2.986], "r²SCAN bulk modulus, under a uniform stretch with no relaxation, GPa": 194, "supercell": "108 sites, about 13 Å or more from their images"}, "traps": "In r²SCAN, a vacancy binds this guest by 0.36 eV. Such traps lower the effective diffusivity, but not the steady permeation by interstitials.", "values": {"migration barrier in all three dimensions, eV": {"static": {"r²SCAN": 1.13, "r²SCAN+rVV10": 1.13, "PBEsol": 1.15, "RPBE": 1.14}, "with zero-point energies": {"r²SCAN": 1.09, "r²SCAN+rVV10": 1.09, "PBEsol": 1.11, "RPBE": 1.1}}, "agreement": "r²SCAN, r²SCAN+rVV10, PBEsol and RPBE put the lowest static barrier from 1.13 to 1.15 eV, a spread of 2% of r²SCAN's value.", "diffusivity": {"log₁₀ D, with D in m²/s": {"100 °C": {"r²SCAN": -21.7, "r²SCAN+rVV10": -21.8, "PBEsol": -22.0, "RPBE": -21.9}, "400 °C": {"r²SCAN": -15.0, "r²SCAN+rVV10": -15.0, "PBEsol": -15.2, "RPBE": -15.1}, "800 °C": {"r²SCAN": -11.9, "r²SCAN+rVV10": -11.9, "PBEsol": -12.0, "RPBE": -11.9}}, "activation energy at 400 °C, eV": {"r²SCAN": 1.12, "r²SCAN+rVV10": 1.12, "PBEsol": 1.14, "RPBE": 1.13}, "log₁₀ D₀ at 400 °C, with D₀ in m²/s": {"r²SCAN": -6.6, "r²SCAN+rVV10": -6.6, "PBEsol": -6.6, "RPBE": -6.6}}, "log₁₀ of the permeability, in atoms m⁻¹ s⁻¹": {"under CH₄ and H₂": {"100 °C": {"r²SCAN": 16.8, "r²SCAN+rVV10": 18.2, "PBEsol": 14.1, "RPBE": 12.0}, "400 °C": {"r²SCAN": 21.7, "r²SCAN+rVV10": 22.5, "PBEsol": 20.2, "RPBE": 19.0}, "800 °C": {"r²SCAN": 24.2, "r²SCAN+rVV10": 24.8, "PBEsol": 23.3, "RPBE": 22.6}}}}, "the lowest form, in r²SCAN": {"form": "The guest lies 1.49 Å from the nearest site, which is one of V.", "guest's nearest atoms' distances, Å": {"V": [1.93, 1.93, 2.04, 2.04, 2.04, 2.04]}, "guest's Bader charge, e": -1.86, "guest's Bader volume, Å³": 10.4, "quanta of the guest's vibrations, meV": [72, 72, 96], "relaxation volume, Å³": 7.3, "strain energy of the fixed cell, eV": 0.02, "atoms around the guest (x y z from it, Å)": "V 1.93 0.00 0.00; V -1.93 0.00 0.00; V 0.00 -1.44 -1.44; V 0.00 1.44 -1.44; V 0.00 -1.44 1.44; V 0.00 1.44 1.44; V 1.52 0.00 -2.97; V 1.52 -2.97 0.00; V -1.52 2.97 0.00; V -1.52 0.00 2.97; V 1.52 2.97 0.00; V 1.52 0.00 2.97; V -1.52 0.00 -2.97; V -1.52 -2.97 0.00"}, "the highest saddle for travel in all three dimensions, in r²SCAN": {"on a hop in which": "the guest moves 1.49 Å", "form": "The guest lies 1.67 Å from the nearest site, which is one of V.", "guest's nearest atoms' distances, Å": {"V": [1.97, 1.97, 1.97, 1.97, 2.52, 2.52, 2.52, 2.52]}, "guest's Bader charge, e": -1.76, "guest's Bader volume, Å³": 10.9, "quanta of the guest's vibrations across the path, meV": [81, 81], "relaxation volume, Å³": 7.2, "strain energy of the fixed cell, eV": 0.02, "atoms around the guest (x y z from it, Å)": "V -1.82 -0.73 0.00; V 0.00 0.73 -1.82; V 1.82 -0.73 0.00; V 0.00 0.73 1.82; V 0.00 -2.07 -1.44; V 0.00 -2.07 1.44; V -1.44 2.07 0.00; V 1.44 2.07 0.00"}, "path": {"about": "These hops can be repeated without end, with any steps between forms that differ by under 0.35 Å, which are taken to have no barrier and aren't listed. Energies here are r²SCAN's with the quicker settings, which can be 0.1 eV or more off, over form A, which is the lowest. A form with no energy wasn't fully relaxed in DFT, and its shape may be a learned potential's.", "forms": {"A": {"energy, eV": 0.0, "form": "The guest lies 1.49 Å from the nearest site, which is one of V.", "guest's nearest atoms' distances, Å": {"V": [1.93, 1.93, 2.04, 2.04, 2.04, 2.04]}}}, "hops": [{"from": "A", "to": "A", "in which": "the guest moves 1.49 Å", "top, eV": 1.14}]}, "run_times": ["a perfect crystal, relaxed in r²SCAN in VASP, 4 runs (1 to 2 atoms): 53 to 103 s each on 32 vCPUs (AMD EPYC, Intel Xeon).", "a perfect crystal, relaxed in PBEsol in VASP, 3 runs (1 to 2 atoms): 34 to 49 s each on 32 vCPUs (AMD EPYC, Intel Xeon).", "a perfect crystal, relaxed in RPBE in VASP, 3 runs (1 to 2 atoms): 35 to 37 s each on 32 vCPUs (Intel Xeon).", "a perfect crystal, relaxed in r²SCAN+rVV10 in VASP, 3 runs (1 to 2 atoms): 68 to 111 s each on 32 vCPUs (AMD EPYC).", "a reference gas, relaxed in r²SCAN in VASP, with its vibrations, 2 runs (2 to 5 atoms): 197 to 443 s each on 16 vCPUs (AMD EPYC).", "a reference gas, relaxed in PBEsol in VASP, with its vibrations, 2 runs (2 to 5 atoms): 195 to 223 s each on 16 vCPUs (AMD EPYC).", "a reference gas, relaxed in RPBE in VASP, with its vibrations, 2 runs (2 to 5 atoms): 90 to 269 s each on 16 vCPUs (AMD EPYC, Intel Xeon).", "a reference gas, relaxed in r²SCAN+rVV10 in VASP, with its vibrations, 2 runs (2 to 5 atoms): 550 to 2,214 s each on 16 vCPUs (AMD EPYC).", "single points in r²SCAN and r²SCAN+rVV10 in VASP, with Bader charges by critic2, and r²SCAN's levels on the fine mesh, 3 runs (108 to 109 atoms): 4,660 to 9,792 s each on 32 vCPUs (AMD EPYC, Intel Xeon).", "a PBEsol single point in VASP, on the coarse mesh, 3 runs (108 to 109 atoms): 1,324 to 1,772 s each on 16 vCPUs (AMD EPYC).", "a RPBE single point in VASP, on the coarse mesh, 3 runs (108 to 109 atoms): 1,433 to 1,773 s each on 16 vCPUs (AMD EPYC, Intel Xeon).", "a search for forms and paths with the learned potential PET-OMat-S 1.0, which only proposes structures (109 atoms): 344 s on 8 vCPUs (AMD EPYC).", "a search for forms and paths with the learned potential PET-MAD-S 1.6, which only proposes structures (109 atoms): 389 s on 8 vCPUs (AMD EPYC).", "the choice of the next runs, with any further paths from the learned potential PET-OMat-S 1.0, 3 runs: 1 to 2 s each on 4 vCPUs (AMD EPYC).", "a r²SCAN single point in VASP, to screen a proposed structure, 4 runs (109 atoms): 1,179 to 2,187 s each on 16 vCPUs (AMD EPYC, Intel Xeon).", "a r²SCAN relaxation in VASP, with the guest's force constants (109 atoms): 4,605 s on 32 vCPUs (AMD EPYC).", "a r²SCAN search for a saddle in VASP, with the guest's force constants and a descent to its ends (109 atoms): 7,015 s on 32 vCPUs (Intel Xeon).", "PBEsol single points in VASP, with and without spin, 2 runs (109 atoms): 2,965 to 3,638 s each on 16 vCPUs (AMD EPYC, Intel Xeon)."]}